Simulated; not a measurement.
{"material": "R32 Ni₃Se₂(01-12) on Pca2₁ HfO₂(110)", "family": "metals on semiconductors and insulators", "design": {"substrate": "HfO2 Pca2_1", "film": "Ni3Se2", "fit": 1}, "method": "One abrupt interface between two stoichiometric slabs in vacuum, at 0 K, with the film strained to the substrate. Indices are on the axes of each space group's standard setting. Each crystal was relaxed beforehand in r²SCAN+rVV10 in VASP. The learned potential PET-MAD ranked its faces and endings, and with D3 chose the arrangement, and but for magnetic metals and some other magnets set the film's thinning and inner displacements and each slab's far face, which DFT holds as they are. r²SCAN+rVV10 in our DFT code (PAW, 480 eV, dipole correction) relaxed up to 6 Å on each side of the interface, and the same atoms of each slab alone, for up to three pairs of endings. The values are those of the pair with the highest work of separation less the cost of its two cuts, which is the potential's less what the bare slabs gain in DFT. Band edges are those of the unstrained bulk crystals in HSE06, plus any spin–orbit shift from r²SCAN in VASP, lined up by the atoms' potentials in each slab's middle, and followed to the interface along any field there.", "check_against_measurements": {"summary": "The barriers were compared with published measurements on 249 pairs, whatever face was measured and with a pair's two barriers related by its measured gap, and were 0.45 eV off for electrons and 0.53 for holes (root mean square), with the largest misses on wide gaps. Their differences between two substrates under one metal beat predicting none, though for electrons only narrowly without the gaps of over 5 eV, but those between two metals on one substrate didn't: they were 0.44 eV off against 0.38, though 70% of those measured at 0.2 eV or more had the right sign. The works were compared with those of 62 pairs, mostly from liquid drops on ceramics or glass and then raised by 28% (the median by which the solid metals' calculated surface energies exceed their liquids' measured surface tensions), and were 0.76 J/m² too high on average, most of all on nitrides, SiC and diamond, and their differences were worse than predicting none (1.04 against 0.54 J/m²). The dipole is unchecked. Where two metals' barriers were calculated to differ by 0.65 eV or more, the measured difference was typically a third of that, so a ranking of metals is the calculation's, and may not hold in real contacts. The 25 electron barriers that were calculated at 0.6 eV or less, with 1.5 eV or more for holes, were 0.5 eV too low on average. About a fifth of the library was added after this comparison: most of its magnets, ordered alloys and semimetals, every crystal of over 24 atoms, and those with Pr, Nd or a noble gas. Eleven electron barriers with those metals, seven of them Cr's, were then 0.77 eV off, or 0.43 without Cr on BN, which was 2.2 eV too low. Three more were stopped unfinished.", "properties": {"electron barrier": {"bar": "missed, with an error in a change of substrate of 0.63 eV, against a bar of 0.40 and 1.31 for predicting no change", "least_change_taken_as_resolved": "0.65 eV"}, "hole barrier": {"bar": "missed, with an error in a change of substrate of 0.80 eV, against a bar of 0.40 and 1.71 for predicting no change", "least_change_taken_as_resolved": "0.8 eV"}}, "failed": {"a barrier's change between two metals on one substrate": "an error of 0.44 eV, against a bar of 0.40 and 0.38 for predicting no change", "work of separation": "an error in a change of 1.04 J/m², against a bar of 0.45 and 0.54 for predicting no change"}}, "known_limit": "Against measurements of liquid metals on crystals with a gap, this method's works of separation did worse than predicting no change. They are those of ideal, clean faces, and can be many times the measured ones, above all on diamond, SiC and nitrides.", "warnings": ["Nothing tests how far the two crystals would react in time, or whether this interface could be grown. Other faces, endings or oxygen contents can give very different values."], "caution": "Some of these results are doubtful; see the notes after them.", "substrate": {"formula": "HfO2", "space_group": "Pca2_1", "lattice_lengths_A": [5.223, 5.015, 5.037], "face": "(110)", "cells_in_the_ending": 1, "outer_planes_before_relaxing": "HfO₃, Hf at 0.4 Å, O at 0.9 Å, O at 1.3 Å", "on_the_relaxed_bare_face": "each element's outermost atom lies at a depth of 0.0 Å for O and 0.4 Å for Hf", "hse06_gap_eV": 6.04, "r2scan_rvv10_gap_without_spin_orbit_coupling_eV": 4.95, "spin_orbit_coupling_included": true, "bare_ionisation_energy_eV": 7.11, "bare_electron_affinity_eV": 1.07}, "film": {"formula": "Ni3Se2", "space_group": "R32", "lattice_lengths_A": [5.96, 5.96, 7.173], "face": "(01-12)", "cells_in_the_ending": 1, "outer_planes_before_relaxing": "Se, Ni at 0.8 Å, Ni at 1.5 Å, Ni at 2.3 Å (the cut goes through a plane of Se₂, and leaves it partly filled, with Se)", "on_the_relaxed_bare_face": "each element's outermost atom lies at a depth of 0.0 Å for Se and 0.8 Å for Ni", "note": "The lattice lengths are the unstrained crystal's, and the bare levels the strained film's.", "bare_work_function_eV": 4.9}, "fit": "3 cells of Ni₃Se₂(01-12) on 2 of HfO₂(110), with [2-201] along [1-10], in 72.9 Å² and 180 atoms; the film is strained by −0.6% and −2.1% in the plane and +1.4% along its normal", "values": {"electron_barrier_eV": 3.29, "hole_barrier_eV": 2.75, "work_of_separation_J_per_m2": 0.49, "shortest_distance_across_A": 1.89, "interface_dipole_eV": 0.54}, "standard_errors": {}, "definitions": {"electron_barrier_eV": "The substrate's conduction edge less the Fermi level.", "hole_barrier_eV": "The Fermi level less the substrate's valence edge.", "work_of_separation_J_per_m2": "The energy to part the interface into two relaxed slabs, with the film still strained.", "shortest_distance_across_A": "The shortest distance between an atom of the substrate and one of the film.", "interface_dipole_eV": "How far joining raises the film's levels against the substrate's, from where a common vacuum level puts them."}, "search": ["the learned potential PET-MAD, with D3's dispersion, relaxed 64 placings of 2 pairs of endings, and has a work of separation of 0.59 J/m² for this one", "HfO₂ ends, before relaxing and in one cell of its face, in HfO₃, Hf at 0.4 Å, O at 0.9 Å, O at 1.3 Å", "Ni₃Se₂ ends, before relaxing and in one cell of its face, in Se, Ni at 0.8 Å, Ni at 1.5 Å, Ni at 2.3 Å (the cut goes through a plane of Se₂, and leaves it partly filled, with Se)", "Ni₃Se₂ is chiral, and the search may have laid it in either hand"], "other_endings": ["in the same DFT with HfO₂ ending in O, Hf₂O at 0.6 Å, O₂ at 0.9 Å, HfO₃ at 2.4 Å, which ranks 0.04 J/m² behind: electron barrier 3.49 eV, hole barrier 2.55 eV, dipole +0.28 eV and work of separation 0.59 J/m², with a bare ionisation energy of 7.18 eV for HfO₂ and Ni–O nearest across (its joined cell's furthest atom, of Ni, moved 0.53 Å)"], "bonding": "shortest distance across 1.89 Å (Ni–O, the film's atom first); contacts within 1.17 times their covalent radii and 0.7 Å of both atoms' shortest: Ni–O 1.4 per nm² at 1.89 Å, Se–Hf 4.1 per nm² at 2.80–3.31 Å, Ni–Hf 1.4 per nm² at 3.31 Å", "structure": {"cell_A": [[0.0, 7.24, 0.0], [-10.074, 0.0, 0.0], [0.0, 0.0, 44.8]], "symbols": "O O O Hf Hf O O Hf Hf O O O O O O Hf Hf O O Hf Hf O O O O O O Hf Hf O O Hf Hf O O O O O O Hf Hf O O Hf Hf O O O O O O Hf Hf O O Hf Hf O O O O O O Hf Hf O O Hf Hf O O O O O O Hf Hf O O Hf Hf O O O O O O Hf Hf O O Hf Hf O O O O O O Hf Hf O O Hf Hf O O O O O O Hf Hf O O Hf Hf O O O Se Ni Ni Ni Se Se Ni Ni Ni Se Se Ni Ni Ni Se Se Ni Ni Ni Se Se Ni Ni Ni Se Se Ni Ni Ni Se Se Ni Ni Ni Se Se Ni Ni Ni Se Se Ni Ni Ni Se Se Ni Ni Ni Se Se Ni Ni Ni Se Se Ni Ni Ni Se", "substrate_atoms": 120, "positions_from_the_learned_potential_A": [[-3.82, 3.31, 7.03], [-1.64, 0.47, 7.06], [-1.22, 3.24, 7.21], [-5.0, 4.9, 7.47], [-5.1, 1.58, 7.51], [-4.19, 6.81, 7.55], [-1.77, 5.32, 8.37], [-2.51, 3.36, 8.78], [-2.5, 7.16, 8.81], [-3.76, 1.67, 9.13], [-4.29, 4.51, 9.23], [-1.22, 1.63, 9.24], [-3.78, 6.79, 10.61], [-1.81, 3.94, 10.66], [-1.26, 6.7, 10.75], [-5.02, 1.24, 10.92], [-5.06, 5.04, 11.07], [-4.33, 3.07, 11.52], [-1.82, 1.58, 11.96], [-2.52, 6.87, 12.47], [-2.52, 3.38, 12.59], [-3.78, 5.2, 12.74], [-4.34, 0.69, 12.82], [-1.26, 5.09, 12.85], [-3.78, 3.04, 14.26], [-1.82, 0.19, 14.29], [-1.26, 2.92, 14.37], [-5.03, 4.74, 14.51], [-5.03, 1.25, 14.64], [-4.34, 6.54, 15.15], [-1.82, 5.05, 15.58], [-2.52, 3.11, 16.08], [-2.52, 6.85, 16.21], [-3.78, 1.43, 16.36], [-4.34, 4.16, 16.43], [-1.26, 1.32, 16.47], [-3.78, 6.51, 17.87], [-1.82, 3.67, 17.91], [-1.26, 6.39, 17.98], [-5.03, 0.98, 18.13], [-5.03, 4.72, 18.26], [-4.33, 2.78, 18.75], [-1.8, 1.28, 19.23], [-2.53, 6.56, 19.67], [-2.51, 3.11, 19.83], [-3.78, 4.91, 19.98], [-4.31, 0.43, 20.08], [-1.26, 4.78, 20.11], [-3.76, 2.8, 21.54], [-1.81, 7.06, 21.52], [-1.27, 2.63, 21.62], [-5.04, 4.46, 21.84], [-5.04, 1.01, 21.94], [-4.32, 6.26, 22.39], [-1.73, 4.78, 23.04], [-2.52, 2.74, 23.3], [-2.53, 6.66, 23.33], [-3.74, 1.12, 23.51], [-4.21, 3.85, 23.76], [-1.29, 0.97, 23.74], [-8.86, 3.31, 7.03], [-6.67, 0.47, 7.06], [-6.25, 3.24, 7.21], [-10.04, 4.9, 7.47], [-0.06, 1.58, 7.51], [-9.23, 6.81, 7.55], [-6.81, 5.32, 8.37], [-7.55, 3.36, 8.78], [-7.53, 7.16, 8.81], [-8.8, 1.67, 9.13], [-9.32, 4.51, 9.23], [-6.26, 1.63, 9.24], [-8.82, 6.79, 10.61], [-6.85, 3.94, 10.66], [-6.3, 6.7, 10.75], [-10.05, 1.24, 10.92], [-0.02, 5.04, 11.07], [-9.37, 3.07, 11.52], [-6.86, 1.58, 11.96], [-7.55, 6.87, 12.47], [-7.55, 3.38, 12.59], [-8.81, 5.2, 12.74], [-9.38, 0.69, 12.82], [-6.29, 5.09, 12.85], [-8.81, 3.04, 14.26], [-6.86, 0.19, 14.29], [-6.29, 2.92, 14.37], [-10.07, 4.74, 14.51], [-10.07, 1.25, 14.64], [-9.38, 6.54, 15.15], [-6.86, 5.05, 15.58], [-7.55, 3.11, 16.08], [-7.55, 6.85, 16.21], [-8.81, 1.43, 16.36], [-9.38, 4.16, 16.43], [-6.29, 1.32, 16.47], [-8.81, 6.51, 17.87], [-6.86, 3.67, 17.91], [-6.29, 6.39, 17.98], [-10.07, 0.98, 18.13], [-10.07, 4.72, 18.26], [-9.37, 2.77, 18.73], [-6.85, 1.28, 19.2], [-7.57, 6.56, 19.67], [-7.55, 3.11, 19.79], [-8.81, 4.9, 19.95], [-9.37, 0.4, 20.06], [-6.28, 4.81, 20.11], [-8.81, 2.75, 21.44], [-6.79, 7.07, 21.51], [-6.29, 2.68, 21.54], [-10.06, 4.44, 21.91], [-0.03, 0.95, 21.88], [-9.3, 6.24, 22.37], [-6.73, 4.77, 23.08], [-7.63, 2.8, 23.17], [-7.52, 6.7, 23.31], [-8.77, 1.11, 23.34], [-9.25, 3.83, 23.66], [-6.36, 1.13, 23.65], [-2.38, 0.04, 37.77], [-0.99, 5.66, 36.92], [-8.93, 6.45, 36.1], [-2.8, 6.54, 35.53], [-0.51, 2.25, 34.81], [-0.67, 5.95, 34.67], [-9.37, 0.45, 33.98], [-0.57, 4.08, 33.26], [-0.97, 1.68, 32.53], [-2.17, 7.06, 31.81], [-8.96, 1.07, 31.71], [-0.94, 5.26, 31.0], [-8.9, 6.45, 30.29], [-2.64, 6.46, 29.54], [-0.46, 2.18, 28.88], [-0.54, 5.87, 28.73], [-9.3, 0.37, 28.11], [-3.84, 6.38, 27.32], [-0.79, 1.72, 26.63], [-8.81, 1.06, 25.95], [-9.09, 4.86, 37.77], [-7.71, 3.25, 36.92], [-5.57, 4.03, 36.1], [-9.52, 4.12, 35.53], [-7.22, 7.07, 34.81], [-7.39, 3.53, 34.67], [-6.01, 5.28, 33.98], [-7.28, 1.66, 33.26], [-7.68, 6.5, 32.53], [-8.89, 4.65, 31.81], [-5.6, 5.89, 31.71], [-7.63, 2.85, 30.99], [-5.53, 4.06, 30.24], [-9.3, 4.05, 29.58], [-7.14, 6.98, 28.87], [-7.24, 3.48, 28.68], [-5.91, 5.16, 27.91], [-0.4, 4.04, 27.48], [-7.52, 6.55, 26.61], [-5.47, 6.19, 25.77], [-5.73, 2.45, 37.77], [-4.35, 0.83, 36.92], [-2.21, 1.62, 36.1], [-6.16, 1.71, 35.53], [-3.87, 4.66, 34.81], [-4.03, 1.12, 34.67], [-2.65, 2.86, 33.98], [-3.92, 6.49, 33.26], [-4.32, 4.09, 32.53], [-5.53, 2.23, 31.81], [-2.24, 3.48, 31.71], [-4.29, 0.44, 31.0], [-2.22, 1.63, 30.26], [-5.94, 1.64, 29.55], [-3.81, 4.6, 28.78], [-3.88, 1.02, 28.65], [-2.59, 2.79, 27.98], [-7.24, 1.62, 27.49], [-3.93, 4.65, 25.41], [-1.91, 3.6, 25.88]], "relaxed_positions_A": [[-3.82, 3.31, 7.03], [-1.64, 0.47, 7.06], [-1.22, 3.24, 7.21], [-5.0, 4.9, 7.47], [-5.1, 1.58, 7.51], [-4.19, 6.81, 7.55], [-1.77, 5.32, 8.37], [-2.51, 3.36, 8.78], [-2.5, 7.16, 8.81], [-3.76, 1.67, 9.13], [-4.29, 4.51, 9.23], [-1.22, 1.63, 9.24], [-3.78, 6.79, 10.61], [-1.81, 3.94, 10.66], [-1.26, 6.7, 10.75], [-5.02, 1.24, 10.92], [-5.06, 5.04, 11.07], [-4.33, 3.07, 11.52], [-1.82, 1.58, 11.96], [-2.52, 6.87, 12.47], [-2.52, 3.38, 12.59], [-3.78, 5.2, 12.74], [-4.34, 0.69, 12.82], [-1.26, 5.09, 12.85], [-3.78, 3.04, 14.26], [-1.82, 0.19, 14.29], [-1.26, 2.92, 14.37], [-5.03, 4.74, 14.51], [-5.03, 1.25, 14.64], [-4.34, 6.54, 15.15], [-1.82, 5.05, 15.58], [-2.52, 3.11, 16.08], [-2.52, 6.85, 16.21], [-3.78, 1.43, 16.36], [-4.34, 4.16, 16.43], [-1.26, 1.32, 16.47], [-3.78, 6.51, 17.87], [-1.82, 3.67, 17.91], [-1.26, 6.39, 17.98], [-5.03, 0.98, 18.13], [-5.03, 4.72, 18.26], [-4.34, 2.78, 18.76], [-1.81, 1.28, 19.22], [-2.54, 6.56, 19.67], [-2.51, 3.1, 19.83], [-3.79, 4.91, 19.97], [-4.32, 0.42, 20.07], [-1.26, 4.79, 20.11], [-3.77, 2.8, 21.54], [-1.82, 7.06, 21.52], [-1.28, 2.63, 21.62], [-5.05, 4.47, 21.85], [-5.05, 1.01, 21.94], [-4.33, 6.26, 22.39], [-1.75, 4.77, 23.03], [-2.53, 2.74, 23.3], [-2.53, 6.66, 23.32], [-3.74, 1.12, 23.49], [-4.22, 3.86, 23.78], [-1.3, 0.97, 23.74], [-8.86, 3.31, 7.03], [-6.67, 0.47, 7.06], [-6.25, 3.24, 7.21], [-10.04, 4.9, 7.47], [-0.06, 1.58, 7.51], [-9.23, 6.81, 7.55], [-6.81, 5.32, 8.37], [-7.55, 3.36, 8.78], [-7.53, 7.16, 8.81], [-8.8, 1.67, 9.13], [-9.32, 4.51, 9.23], [-6.26, 1.63, 9.24], [-8.82, 6.79, 10.61], [-6.85, 3.94, 10.66], [-6.3, 6.7, 10.75], [-10.05, 1.24, 10.92], [-0.02, 5.04, 11.07], [-9.37, 3.07, 11.52], [-6.86, 1.58, 11.96], [-7.55, 6.87, 12.47], [-7.55, 3.38, 12.59], [-8.81, 5.2, 12.74], [-9.38, 0.69, 12.82], [-6.29, 5.09, 12.85], [-8.81, 3.04, 14.26], [-6.86, 0.19, 14.29], [-6.29, 2.92, 14.37], [-10.07, 4.74, 14.51], [-10.07, 1.25, 14.64], [-9.38, 6.54, 15.15], [-6.86, 5.05, 15.58], [-7.55, 3.11, 16.08], [-7.55, 6.85, 16.21], [-8.81, 1.43, 16.36], [-9.38, 4.16, 16.43], [-6.29, 1.32, 16.47], [-8.81, 6.51, 17.87], [-6.86, 3.67, 17.91], [-6.29, 6.39, 17.98], [-10.07, 0.98, 18.13], [-10.07, 4.72, 18.26], [-9.38, 2.77, 18.74], [-6.87, 1.28, 19.19], [-7.56, 6.56, 19.67], [-7.55, 3.1, 19.8], [-8.81, 4.91, 19.95], [-9.37, 0.39, 20.06], [-6.29, 4.81, 20.12], [-8.81, 2.77, 21.43], [-6.8, 7.06, 21.5], [-6.3, 2.67, 21.54], [-10.07, 4.44, 21.9], [-0.04, 0.96, 21.87], [-9.33, 6.24, 22.37], [-6.75, 4.77, 23.06], [-7.63, 2.81, 23.18], [-7.54, 6.69, 23.3], [-8.77, 1.13, 23.32], [-9.25, 3.84, 23.66], [-6.36, 1.11, 23.65], [-2.37, -0.0, 37.74], [-0.99, 5.62, 36.9], [-8.92, 6.41, 36.07], [-2.8, 6.5, 35.5], [-0.5, 2.21, 34.78], [-0.67, 5.91, 34.64], [-9.37, 0.41, 33.96], [-0.56, 4.04, 33.24], [-0.96, 1.64, 32.5], [-2.17, 7.02, 31.78], [-8.95, 1.03, 31.68], [-0.93, 5.23, 30.97], [-8.91, 6.41, 30.27], [-2.64, 6.42, 29.5], [-0.45, 2.15, 28.87], [-0.53, 5.87, 28.72], [-9.27, 0.38, 28.09], [-3.84, 6.33, 27.31], [-0.74, 1.73, 26.59], [-8.77, 1.04, 25.94], [-9.09, 4.82, 37.74], [-7.7, 3.21, 36.9], [-5.56, 4.0, 36.07], [-9.51, 4.08, 35.5], [-7.22, 7.03, 34.78], [-7.39, 3.5, 34.64], [-6.01, 5.24, 33.96], [-7.28, 1.62, 33.24], [-7.68, 6.46, 32.5], [-8.89, 4.61, 31.78], [-5.59, 5.85, 31.68], [-7.62, 2.81, 30.96], [-5.53, 4.02, 30.21], [-9.3, 4.02, 29.56], [-7.14, 6.95, 28.87], [-7.23, 3.46, 28.67], [-5.9, 5.15, 27.9], [-0.4, 4.03, 27.48], [-7.5, 6.53, 26.61], [-5.46, 6.19, 25.73], [-5.73, 2.41, 37.74], [-4.35, 0.79, 36.9], [-2.21, 1.58, 36.07], [-6.15, 1.67, 35.5], [-3.86, 4.62, 34.78], [-4.03, 1.08, 34.64], [-2.65, 2.82, 33.96], [-3.92, 6.45, 33.24], [-4.32, 4.05, 32.5], [-5.53, 2.2, 31.78], [-2.24, 3.44, 31.68], [-4.28, 0.4, 30.97], [-2.23, 1.58, 30.23], [-5.93, 1.61, 29.53], [-3.79, 4.54, 28.75], [-3.89, 1.0, 28.61], [-2.56, 2.75, 27.94], [-7.18, 1.6, 27.45], [-4.04, 4.49, 25.55], [-1.9, 3.63, 25.88]], "largest_force_eV_per_A": 0.031}, "notes_on_the_results": {"warnings": ["The crystals have begun to react or mix, and the values include that. These atoms have lost at least half of their shortest bonds to their own crystal, and are bonded to the other: 1 Ni of Ni₃Se₂ (from Ni to O)."]}, "run_times": ["structure search with the learned potential PET-MAD and D3 (180 atoms): 654 s on 16 vCPUs (AMD EPYC).", "r²SCAN+rVV10 potentials and edges of a bulk crystal in our DFT code (12 atoms): 10 s on 16 vCPUs (Intel Xeon).", "HSE06 band edges of a bulk crystal in our DFT code (12 atoms): 11 s on 16 vCPUs (AMD EPYC).", "r²SCAN+rVV10 relaxation of a slab in our DFT code, 5 runs (60 to 180 atoms): 116 to 537 s each on 16 vCPUs (AMD EPYC, Intel Xeon).", "r²SCAN+rVV10 single point of a slab in our DFT code, 2 runs (180 atoms): 427 to 438 s each on 60 vCPUs (Intel Xeon).", "r²SCAN+rVV10 single point of a slab in our DFT code, 3 runs (60 to 120 atoms): 84 to 313 s each on 16 vCPUs (AMD EPYC, Intel Xeon)."]}